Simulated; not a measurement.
{"material": "I-42d SiO₂(100) on Pnma SrV₂O₆(001)", "family": "junctions of semiconductors and insulators", "design": {"substrate": "SrV2O6", "film": "SiO2 I-42d", "fit": 1}, "method": "One abrupt interface between two stoichiometric slabs in vacuum, at 0 K, with the film strained to the substrate. Indices are on the axes of each space group's standard setting. Each crystal was relaxed beforehand in r²SCAN+rVV10 in VASP. The learned potential PET-MAD ranked its faces and endings, and with D3 chose the arrangement, and but for magnetic metals and some other magnets set the film's thinning and inner displacements and each slab's far face, which DFT holds as they are. r²SCAN+rVV10 in our DFT code (PAW, 480 eV, dipole correction) relaxed up to 6 Å on each side of the interface, and the same atoms of each slab alone, for up to three pairs of endings. The values are those of the pair with the highest work of separation less the cost of its two cuts, which is the potential's less what the bare slabs gain in DFT. That pair's bare film is then compared, by its shape, with a table, made once beforehand, of the substrates that this library's calculations relaxed for the same cut of its face. Here the most like of them lies clearly above the lowest in a cell that tiles this one, of those with no more paired anions. So the film is also started from that lowest slab, strained to fit, and relaxed and run in the same way as the search's. It ends 1.06 J/m² lower, so the work of separation, the film's bare levels and the dipole are that film's. The field that carries the film's band edges to the interface in the joined cell is still fitted with the search's own film. Band edges are those of the unstrained bulk crystals in HSE06, plus any spin–orbit shift, lined up by the atoms' potentials in each slab's middle, and followed to the interface along any field there. The spin–orbit shifts of SrV₂O₆ are from r²SCAN in VASP.", "check_against_measurements": {"summary": "The valence offsets were compared with published measurements on 103 pairs, whatever face was measured, and the conduction offsets on 40, many of them derived from measured gaps. They were 0.91 and 0.93 eV off (root mean square). Half of the valence offsets were within 0.38 eV, but 19 missed by over 1 eV, and the worst by 3.9 eV. Sorted afterwards, those with a face that is said to be made neutral by a partly filled plane, or with a warning of a field, did no better than predicting no change, and those with a gap of over 6 eV were about 1.2 eV off. The work and the dipole are unchecked. About a fifth of the library was added after this comparison: most of its magnets, ordered alloys and semimetals, every crystal of over 24 atoms, and those with Pr, Nd or a noble gas.", "properties": {"valence offset": {"bar": "missed, with a mean error in a change of 0.92 eV, against a bar of 0.35 and 1.76 for predicting no change", "least_change_taken_as_resolved": "0.95 eV"}, "conduction offset": {"bar": "missed, with a mean error in a change of 0.70 eV, against a bar of 0.35 and 1.42 for predicting no change", "least_change_taken_as_resolved": "0.95 eV"}}}, "known_limit": "Our DFT code often warns that a k-mesh, which is shifted off Γ, lacks the crystal's symmetry. For 107 bulk crystals with that warning, the HSE06 gaps were within 0.1 eV of VASP's. Its effect on the slabs is untested.", "warnings": ["Only those faces of SrV₂O₆ that have small cells were tried, so it may have one of lower energy.", "Nothing tests how far the two crystals would react in time, or whether this interface could be grown. Other faces, endings or oxygen contents can give very different values."], "caution": "Some of these results are doubtful; see the notes after them.", "substrate": {"formula": "SrV2O6", "space_group": "Pnma", "lattice_lengths_A": [9.663, 3.646, 12.536], "face": "(001)", "cells_in_the_ending": 1, "outer_planes_before_relaxing": "O, VO₂ at 0.7 Å, SrVO at 1.2 Å, O at 2.4 Å", "on_the_relaxed_bare_face": "each element's outermost atom lies at a depth of 0.0 Å for O, 0.7 Å for V and 1.2 Å for Sr", "hse06_gap_eV": 4.19, "r2scan_rvv10_gap_without_spin_orbit_coupling_eV": 2.97, "spin_orbit_coupling_included": true, "bare_ionisation_energy_eV": 8.21, "bare_electron_affinity_eV": 4.02}, "film": {"formula": "SiO2", "space_group": "I-42d", "lattice_lengths_A": [4.886, 4.886, 7.298], "face": "(100)", "cells_in_the_ending": 1, "outer_planes_before_relaxing": "O, O at 0.7 Å, Si₂ at 1.2 Å, O at 1.7 Å (the cut goes through a plane of O₂, and leaves it partly filled, with O)", "on_the_relaxed_bare_face": "each element's outermost atom lies at a depth of 0.0 Å for O and 1.0 Å for Si", "note": "The lattice lengths are the unstrained crystal's, and the bare levels the strained film's.", "hse06_gap_eV": 7.83, "r2scan_rvv10_gap_without_spin_orbit_coupling_eV": 6.53, "spin_orbit_coupling_included": false, "bare_ionisation_energy_eV": 9.79, "bare_electron_affinity_eV": 1.96}, "fit": "2 cells of SiO₂(100) on 2 of SrV₂O₆(001), with [001] along [010], in 70.5 Å² and 204 atoms; the film is strained by −0.1% and −1.1% in the plane and −0.5% along its normal", "values": {"valence_offset_eV": -0.95, "conduction_offset_eV": 2.69, "work_of_separation_J_per_m2": 0.91, "shortest_distance_across_A": 1.65, "interface_dipole_eV": 0.63, "alignment": "straddling (type I), with the lower conduction edge in SrV₂O₆ and the higher valence edge in SrV₂O₆"}, "standard_errors": {}, "definitions": {"valence_offset_eV": "The film's valence edge less the substrate's.", "conduction_offset_eV": "The film's conduction edge less the substrate's.", "work_of_separation_J_per_m2": "The energy to part the interface into two relaxed slabs, with the film still strained.", "shortest_distance_across_A": "The shortest distance between an atom of the substrate and one of the film.", "interface_dipole_eV": "How far joining raises the film's levels against the substrate's, from where a common vacuum level puts them."}, "search": ["the learned potential PET-MAD, with D3's dispersion, relaxed 32 placings, and has a work of separation of 1.87 J/m² for this one, against its own bare slabs", "SrV₂O₆ ends, before relaxing and in one cell of its face, in O, VO₂ at 0.7 Å, SrVO at 1.2 Å, O at 2.4 Å", "SiO₂ ends, before relaxing and in one cell of its face, in O, O at 0.7 Å, Si₂ at 1.2 Å, O at 1.7 Å (the cut goes through a plane of O₂, and leaves it partly filled, with O)"], "other_endings": [], "bonding": "shortest distance across 1.65 Å (Si–O, the film's atom first); contacts within 1.17 times their covalent radii and 0.7 Å of both atoms' shortest: Si–O 2.8 per nm² at 1.65–1.66 Å, O–V 2.8 per nm² at 1.93–2.21 Å, O–Sr 4.3 per nm² at 2.34–2.67 Å", "structure": {"cell_A": [[7.292, 0.0, 0.0], [0.0, 9.663, 0.0], [0.0, 0.0, 51.2]], "symbols": "O O V O O Sr V O O O O V Sr O O V O O O O V O O Sr V O O O O V Sr O O V O O O O V O O Sr V O O O O V Sr O O V O O O O V O O Sr V O O O O V Sr O O V O O O O V O O Sr V O O O O V Sr O O V O O O O V O O Sr V O O O O V Sr O O V O O O O Si Si O O O O Si Si O O O O Si Si O O O O Si Si O O O O Si Si O O O O Si Si O O O O Si Si O O O O Si Si O O O O Si Si O O O O Si Si O O O O Si Si O O O O Si Si O O O O Si Si O O O O Si Si O O O O Si Si O O O O Si Si O O", "substrate_atoms": 108, "positions_from_the_learned_potential_A": [[0.91, 5.76, 6.68], [2.73, 7.85, 7.08], [0.91, 7.25, 7.39], [0.91, 9.38, 7.41], [2.74, 1.72, 7.45], [0.91, 3.5, 7.87], [2.74, 0.06, 7.83], [0.91, 6.96, 8.98], [2.74, 4.53, 9.34], [2.74, 9.49, 9.46], [0.91, 2.12, 9.88], [2.73, 4.86, 10.95], [0.91, 8.42, 10.99], [2.74, 6.51, 11.19], [0.91, 4.52, 11.42], [0.91, 2.48, 11.45], [2.74, 2.96, 11.74], [0.91, 1.0, 12.26], [2.73, 8.67, 12.82], [0.91, 6.71, 13.36], [2.73, 7.19, 13.65], [2.73, 5.14, 13.65], [0.91, 3.15, 13.87], [2.73, 1.27, 14.06], [0.91, 4.8, 14.12], [2.73, 7.56, 15.23], [0.91, 0.26, 15.6], [0.91, 5.1, 15.74], [2.73, 2.73, 16.12], [0.91, 9.63, 17.22], [2.73, 6.1, 17.29], [0.91, 7.98, 17.48], [2.73, 0.31, 17.69], [2.73, 2.36, 17.69], [0.91, 1.88, 17.98], [2.73, 3.83, 18.53], [0.91, 5.83, 19.08], [2.73, 7.76, 19.65], [0.9, 7.3, 19.91], [0.91, 9.36, 19.85], [2.75, 1.68, 20.11], [0.93, 3.59, 20.32], [2.71, 0.04, 20.35], [0.81, 6.96, 21.48], [2.75, 4.44, 21.89], [2.64, 9.41, 21.96], [0.84, 1.98, 22.22], [2.79, 5.01, 23.49], [0.94, 8.35, 23.6], [2.83, 6.63, 23.4], [0.93, 4.51, 23.71], [0.91, 2.31, 23.8], [2.77, 2.47, 24.1], [0.58, 0.92, 24.58], [4.56, 5.76, 6.68], [6.38, 7.85, 7.08], [4.56, 7.25, 7.39], [4.56, 9.38, 7.41], [6.38, 1.72, 7.45], [4.56, 3.5, 7.87], [6.39, 0.06, 7.83], [4.56, 6.96, 8.98], [6.38, 4.53, 9.34], [6.38, 9.49, 9.46], [4.56, 2.12, 9.88], [6.38, 4.86, 10.95], [4.56, 8.42, 10.99], [6.38, 6.51, 11.19], [4.56, 4.52, 11.42], [4.56, 2.48, 11.45], [6.38, 2.96, 11.74], [4.56, 1.0, 12.26], [6.38, 8.67, 12.82], [4.56, 6.71, 13.36], [6.38, 7.19, 13.65], [6.38, 5.14, 13.65], [4.56, 3.15, 13.87], [6.38, 1.27, 14.06], [4.56, 4.8, 14.12], [6.38, 7.56, 15.23], [4.56, 0.26, 15.6], [4.56, 5.1, 15.74], [6.38, 2.73, 16.12], [4.56, 9.63, 17.22], [6.38, 6.1, 17.29], [4.56, 7.98, 17.48], [6.38, 0.31, 17.69], [6.38, 2.36, 17.69], [4.56, 1.88, 17.98], [6.38, 3.83, 18.53], [4.56, 5.83, 19.08], [6.38, 7.79, 19.57], [4.57, 7.3, 19.91], [4.55, 9.35, 19.93], [6.37, 1.68, 20.12], [4.55, 3.57, 20.34], [6.39, 0.03, 20.35], [4.69, 6.96, 21.48], [6.37, 4.73, 21.9], [6.44, 9.35, 21.95], [4.65, 1.93, 22.36], [6.49, 4.73, 23.53], [4.48, 8.58, 23.39], [6.31, 6.27, 24.65], [4.56, 4.36, 23.75], [4.49, 2.44, 23.87], [6.44, 3.03, 24.11], [5.13, 0.94, 24.82], [6.08, 5.44, 44.52], [0.87, 2.38, 43.86], [6.99, 1.2, 43.47], [1.34, 3.49, 42.87], [0.75, 4.91, 42.71], [2.68, 3.25, 42.07], [6.41, 1.98, 42.1], [4.38, 5.21, 41.44], [3.59, 3.94, 40.88], [5.42, 6.34, 40.92], [4.59, 2.79, 40.38], [6.25, 5.73, 39.68], [2.61, 4.39, 39.69], [0.79, 2.65, 39.02], [7.17, 6.27, 38.46], [1.71, 3.85, 38.46], [0.79, 5.06, 37.91], [2.61, 3.31, 37.24], [6.26, 1.98, 37.25], [4.43, 5.06, 36.58], [3.52, 3.85, 36.03], [5.35, 1.44, 36.03], [4.44, 2.65, 35.48], [6.25, 5.72, 34.81], [2.62, 4.4, 34.81], [0.79, 2.65, 34.15], [7.17, 6.27, 33.6], [1.71, 3.85, 33.6], [0.79, 5.06, 33.05], [2.61, 3.31, 32.38], [6.26, 1.98, 32.38], [4.43, 5.06, 31.72], [3.52, 3.85, 31.17], [5.35, 1.44, 31.17], [4.44, 2.65, 30.61], [6.16, 5.78, 29.85], [2.45, 4.37, 30.09], [0.96, 2.39, 29.05], [7.24, 6.19, 28.72], [1.72, 3.78, 28.78], [0.65, 4.83, 28.23], [2.92, 3.61, 27.73], [6.33, 1.63, 27.33], [4.83, 5.33, 26.81], [3.67, 4.25, 26.47], [5.04, 1.44, 26.4], [4.53, 2.93, 26.02], [2.67, 4.86, 25.4], [6.08, 0.61, 44.52], [0.87, 7.21, 43.86], [6.99, 6.04, 43.47], [1.34, 8.32, 42.87], [0.75, 0.08, 42.71], [2.68, 8.08, 42.07], [6.41, 6.81, 42.1], [4.38, 0.38, 41.44], [3.59, 8.77, 40.88], [5.42, 1.51, 40.92], [4.59, 7.62, 40.38], [6.25, 0.9, 39.68], [2.61, 9.22, 39.69], [0.79, 7.48, 39.02], [7.17, 1.44, 38.46], [1.71, 8.68, 38.46], [0.79, 0.23, 37.91], [2.61, 8.14, 37.24], [6.26, 6.82, 37.25], [4.43, 0.23, 36.58], [3.52, 8.68, 36.03], [5.35, 6.27, 36.03], [4.44, 7.48, 35.48], [6.25, 0.89, 34.81], [2.62, 9.23, 34.81], [0.79, 7.48, 34.15], [7.17, 1.44, 33.6], [1.71, 8.68, 33.6], [0.79, 0.23, 33.05], [2.61, 8.14, 32.38], [6.26, 6.82, 32.38], [4.43, 0.23, 31.72], [3.52, 8.68, 31.17], [5.35, 6.27, 31.17], [4.43, 7.48, 30.64], [6.25, 0.93, 29.92], [2.61, 9.21, 29.95], [0.97, 7.23, 29.42], [7.2, 1.23, 28.64], [1.75, 8.49, 28.79], [0.71, 9.57, 28.22], [2.68, 7.93, 27.59], [6.74, 6.89, 27.34], [4.01, 0.43, 27.11], [3.45, 8.72, 26.4], [5.67, 6.53, 26.17], [4.79, 7.87, 25.94], [2.67, 8.92, 25.05]], "relaxed_positions_A": [[0.91, 5.76, 6.68], [2.73, 7.85, 7.08], [0.91, 7.25, 7.39], [0.91, 9.38, 7.41], [2.74, 1.72, 7.45], [0.91, 3.5, 7.87], [2.74, 0.06, 7.83], [0.91, 6.96, 8.98], [2.74, 4.53, 9.34], [2.74, 9.49, 9.46], [0.91, 2.12, 9.88], [2.73, 4.86, 10.95], [0.91, 8.42, 10.99], [2.74, 6.51, 11.19], [0.91, 4.52, 11.42], [0.91, 2.48, 11.45], [2.74, 2.96, 11.74], [0.91, 1.0, 12.26], [2.73, 8.67, 12.82], [0.91, 6.71, 13.36], [2.73, 7.19, 13.65], [2.73, 5.14, 13.65], [0.91, 3.15, 13.87], [2.73, 1.27, 14.06], [0.91, 4.8, 14.12], [2.73, 7.56, 15.23], [0.91, 0.26, 15.6], [0.91, 5.1, 15.74], [2.73, 2.73, 16.12], [0.91, 9.63, 17.22], [2.73, 6.1, 17.29], [0.91, 7.98, 17.48], [2.73, 0.31, 17.69], [2.73, 2.36, 17.69], [0.91, 1.88, 17.98], [2.73, 3.83, 18.53], [0.91, 5.83, 19.08], [2.73, 7.75, 19.66], [0.9, 7.3, 19.91], [0.91, 9.35, 19.85], [2.74, 1.68, 20.1], [0.93, 3.59, 20.33], [2.71, 0.04, 20.34], [0.81, 6.96, 21.49], [2.75, 4.45, 21.87], [2.64, 9.42, 21.96], [0.82, 1.98, 22.23], [2.77, 5.01, 23.48], [0.93, 8.35, 23.6], [2.82, 6.63, 23.4], [0.94, 4.51, 23.72], [0.91, 2.3, 23.8], [2.77, 2.47, 24.08], [0.6, 0.92, 24.6], [4.56, 5.76, 6.68], [6.38, 7.85, 7.08], [4.56, 7.25, 7.39], [4.56, 9.38, 7.41], [6.38, 1.72, 7.45], [4.56, 3.5, 7.87], [6.39, 0.06, 7.83], [4.56, 6.96, 8.98], [6.38, 4.53, 9.34], [6.38, 9.49, 9.46], [4.56, 2.12, 9.88], [6.38, 4.86, 10.95], [4.56, 8.42, 10.99], [6.38, 6.51, 11.19], [4.56, 4.52, 11.42], [4.56, 2.48, 11.45], [6.38, 2.96, 11.74], [4.56, 1.0, 12.26], [6.38, 8.67, 12.82], [4.56, 6.71, 13.36], [6.38, 7.19, 13.65], [6.38, 5.14, 13.65], [4.56, 3.15, 13.87], [6.38, 1.27, 14.06], [4.56, 4.8, 14.12], [6.38, 7.56, 15.23], [4.56, 0.26, 15.6], [4.56, 5.1, 15.74], [6.38, 2.73, 16.12], [4.56, 9.63, 17.22], [6.38, 6.1, 17.29], [4.56, 7.98, 17.48], [6.38, 0.31, 17.69], [6.38, 2.36, 17.69], [4.56, 1.88, 17.98], [6.38, 3.83, 18.53], [4.56, 5.83, 19.08], [6.38, 7.79, 19.57], [4.57, 7.3, 19.91], [4.55, 9.34, 19.93], [6.37, 1.68, 20.11], [4.55, 3.57, 20.35], [6.39, 0.03, 20.35], [4.68, 6.95, 21.48], [6.38, 4.74, 21.9], [6.43, 9.36, 21.96], [4.67, 1.92, 22.35], [6.49, 4.72, 23.53], [4.47, 8.58, 23.39], [6.31, 6.27, 24.66], [4.56, 4.35, 23.74], [4.5, 2.44, 23.86], [6.44, 3.03, 24.12], [5.13, 0.94, 24.82], [6.07, 5.44, 44.51], [0.87, 2.38, 43.85], [6.98, 1.21, 43.46], [1.33, 3.49, 42.86], [0.74, 4.92, 42.7], [2.67, 3.25, 42.06], [6.41, 1.99, 42.09], [4.37, 5.22, 41.43], [3.59, 3.94, 40.87], [5.41, 6.35, 40.91], [4.59, 2.79, 40.37], [6.25, 5.73, 39.67], [2.61, 4.4, 39.67], [0.78, 2.65, 39.0], [7.16, 6.27, 38.45], [1.7, 3.86, 38.45], [0.79, 5.07, 37.9], [2.6, 3.31, 37.23], [6.26, 1.99, 37.23], [4.43, 5.07, 36.57], [3.52, 3.86, 36.02], [5.35, 1.44, 36.02], [4.43, 2.65, 35.47], [6.25, 5.73, 34.8], [2.61, 4.4, 34.8], [0.78, 2.65, 34.14], [7.16, 6.27, 33.59], [1.7, 3.86, 33.59], [0.79, 5.07, 33.04], [2.6, 3.31, 32.37], [6.26, 1.99, 32.37], [4.43, 5.07, 31.71], [3.52, 3.86, 31.16], [5.35, 1.44, 31.16], [4.43, 2.66, 30.6], [6.16, 5.78, 29.85], [2.45, 4.38, 30.08], [0.96, 2.39, 29.04], [7.24, 6.19, 28.72], [1.72, 3.78, 28.77], [0.65, 4.84, 28.23], [2.91, 3.62, 27.73], [6.34, 1.64, 27.32], [4.83, 5.33, 26.83], [3.67, 4.25, 26.47], [5.04, 1.44, 26.39], [4.53, 2.93, 26.02], [2.69, 4.87, 25.4], [6.07, 0.61, 44.51], [0.87, 7.21, 43.85], [6.98, 6.04, 43.46], [1.33, 8.32, 42.86], [0.74, 0.09, 42.7], [2.67, 8.09, 42.06], [6.41, 6.82, 42.09], [4.37, 0.38, 41.43], [3.59, 8.77, 40.87], [5.41, 1.51, 40.91], [4.59, 7.62, 40.37], [6.25, 0.9, 39.67], [2.61, 9.23, 39.67], [0.78, 7.48, 39.0], [7.16, 1.44, 38.45], [1.7, 8.69, 38.45], [0.79, 0.23, 37.9], [2.6, 8.14, 37.23], [6.26, 6.82, 37.23], [4.43, 0.23, 36.57], [3.52, 8.69, 36.02], [5.35, 6.27, 36.02], [4.43, 7.48, 35.47], [6.25, 0.89, 34.8], [2.61, 9.23, 34.8], [0.78, 7.48, 34.14], [7.16, 1.44, 33.59], [1.7, 8.69, 33.59], [0.79, 0.23, 33.04], [2.6, 8.14, 32.37], [6.26, 6.82, 32.37], [4.43, 0.23, 31.71], [3.52, 8.69, 31.16], [5.35, 6.27, 31.16], [4.43, 7.48, 30.63], [6.25, 0.93, 29.91], [2.61, 9.22, 29.95], [0.97, 7.23, 29.43], [7.19, 1.23, 28.63], [1.75, 8.49, 28.79], [0.7, 9.57, 28.22], [2.68, 7.93, 27.59], [6.74, 6.9, 27.34], [4.0, 0.44, 27.11], [3.44, 8.72, 26.4], [5.67, 6.54, 26.18], [4.79, 7.87, 25.94], [2.67, 8.92, 25.05]], "largest_force_eV_per_A": 0.04}, "notes_on_the_results": {"warnings": ["The slab of SiO₂ carries a field, by which its levels are put 0.32 eV higher at the interface than in its middle. The values are less sure for that.", "Alone, the slab of SiO₂ has states deep in its gap, as a face that isn't fully reconstructed does. Its bare levels, the dipole and the work may therefore be far from a real surface's, and so may the line-up where the crystals hardly bond.", "Alone, the slab of SiO₂ has rearranged, moving an atom of O by 2.1 Å. Its bare levels are that slab's, and the work is measured against it.", "The joined cell is the search's own, and wasn't started again from the lower bare film, so it may not be the lowest. A lower one would have a higher work, and could have another line-up and dipole.", "The comparison with measurements had each search's own bare slabs and joined cell, so it doesn't test a work that is found this way."]}, "run_times": ["structure search with the learned potential PET-MAD and D3 (204 atoms): 693 s on 16 vCPUs (AMD EPYC).", "r²SCAN+rVV10 potentials and edges of a bulk crystal in our DFT code, 2 runs (6 to 36 atoms): 6 to 26 s each on 16 vCPUs (AMD EPYC, Intel Xeon).", "HSE06 band edges of a bulk crystal in our DFT code (36 atoms): 17 s on 60 vCPUs (AMD EPYC).", "HSE06 band edges of a bulk crystal in our DFT code (6 atoms): 8 s on 16 vCPUs (AMD EPYC).", "r²SCAN+rVV10 relaxation of a slab in our DFT code, 3 runs (96 to 204 atoms): 121 to 286 s each on 16 vCPUs (Intel Xeon).", "r²SCAN+rVV10 single point of a slab in our DFT code, 3 runs (96 to 204 atoms): 39 to 184 s each on 16 vCPUs (AMD EPYC, Intel Xeon).", "r²SCAN+rVV10 relaxation of the film that starts from the table's slab in our DFT code (96 atoms): 182 s on 16 vCPUs (Intel Xeon).", "r²SCAN+rVV10 single point of the film that starts from the table's slab in our DFT code (96 atoms): 137 s on 16 vCPUs (Intel Xeon).", "HSE06 band edges of SrV₂O₆, at listed points and over the zone, in our DFT code (36 atoms): 31 s on 16 vCPUs (AMD EPYC).", "HSE06 band edges of SiO₂, at listed points and over the zone, in our DFT code (6 atoms): 9 s on 16 vCPUs (AMD EPYC)."]}